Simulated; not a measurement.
{"property": "segregation of a dopant, solute or vacancy to a planar fault", "host": "ZnO", "host_structure": "wurtzite", "fault": "I1 stacking fault on (0 0 0 1)", "guest": "interstitial Li, at a charge of +1", "series": ["Interstitials at the I1 stacking fault on (0 0 0 1) in wurtzite ZnO"], "definition": "A segregation energy is that of the cell with the guest at a site, less that with it at the reference, 10.2 Å from the fault's middle. A negative one means that the fault binds the guest. The cell has a uniform background of opposite charge, and no free carriers. The record is for this charge alone, which needn't be the stable one. The fault is polar: in r²SCAN an electron's potential energy steps by −0.082 eV across it, as the height rises towards the cation face. So a positive guest lies 0.082 eV higher anywhere above the fault, until free carriers screen the step. Its energies are shifted to count from the crystal on the other side, with the repeated cell's own field taken out. Every method takes r²SCAN's step, so they agree more than they otherwise would.", "method": "r²SCAN, with plane waves and PAW, in a fixed periodic cell of 216 sites, in which the faults lie 23 Å apart and the guest 11.2 Å from its images. The learned potential PET-MAD, which knows no charge, relaxed 30 starts, in the empty spheres and bonds near the fault and far from it. r²SCAN relaxed every atom from 16 starts, among them the potential's lowest forms, shaken and without symmetry. The plane waves faded out smoothly about a cutoff of 540 eV, with Gaussian smearing of 0.01 eV, and energies are taken to zero width. The k-mesh was 2×2×1, shifted off Γ. The DFT code's search for lower electronic states ran on each final structure, and included magnetic ones. HSE06 and PBEsol repeated the main sites as single points on r²SCAN's structures, at 510 and 510 eV. The structures were scaled by 0.999 for PBEsol, which brings the pure host to that functional's own volume. There is no spin–orbit coupling, and no vibration or temperature. Neighbours are listed out to 2.40 Å, or to 1.22 times the nearest one's distance if that is more.", "known_errors": "No segregation energy has been checked against a measurement. Wider or longer cells moved ten guests' energies by 0.003 eV (3%) on average, and at most by 0.019. A search with about three times the starts, and harder shakes, changed one of 32 cases drawn at random by over 0.01 eV: an interstitial H, by 0.08. None of those guests had a lone pair.", "segregation_energy_on_the_lowest_site_found_in_the_fault's_own_layers_eV": {"r2SCAN": -0.24, "HSE06": -0.278, "PBEsol": -0.195}, "agreement": "The methods agree on the sign. They span 0.083, or 35% of their mean size.", "sites": [{"height_ang": 0.32, "segregation_energy_eV": {"r2SCAN": -0.24, "HSE06": -0.278, "PBEsol": -0.195}, "r2SCAN": {"neighbours_ang": "1 O at 1.870, 3 O at 1.882", "bader_charge_e": 0.87, "gap_on_a_mesh_that_misses_the_band_edges_eV": 1.71}}, {"height_ang": -0.38, "segregation_energy_eV": {"r2SCAN": 0.664}, "r2SCAN": {"neighbours_ang": "3 O at 2.124, 3 O at 2.204, 3 Zn at 2.234, 1 Zn at 2.248", "bader_charge_e": 0.88, "gap_on_a_mesh_that_misses_the_band_edges_eV": 1.71}}, {"height_ang": -2.41, "segregation_energy_eV": {"r2SCAN": 0.007}, "r2SCAN": {"neighbours_ang": "3 O at 1.918, 3 Zn at 2.403", "bader_charge_e": 0.88, "gap_on_a_mesh_that_misses_the_band_edges_eV": 1.73}}, {"height_ang": 2.82, "segregation_energy_eV": {"r2SCAN": 0.089}, "r2SCAN": {"neighbours_ang": "3 O at 1.914", "bader_charge_e": 0.88, "gap_on_a_mesh_that_misses_the_band_edges_eV": 1.7}}, {"height_ang": -5.0, "segregation_energy_eV": {"r2SCAN": -0.001}, "r2SCAN": {"neighbours_ang": "3 O at 1.915", "bader_charge_e": 0.88, "gap_on_a_mesh_that_misses_the_band_edges_eV": 1.76}}, {"height_ang": -10.22, "role": "the reference", "stands_at_eV": 0.0, "r2SCAN": {"neighbours_ang": "3 O at 1.916", "bader_charge_e": 0.88, "gap_on_a_mesh_that_misses_the_band_edges_eV": 1.77}}, {"height_ang": 10.64, "segregation_energy_eV": {"r2SCAN": 0.083}, "r2SCAN": {"neighbours_ang": "3 O at 1.916", "bader_charge_e": 0.88, "gap_on_a_mesh_that_misses_the_band_edges_eV": 1.74}}], "clean_fault_r2SCAN": {"energy_mJ_per_m2": 34.0, "expansion_along_the_normal_ang": 0.012, "volume_for_each_site_ang3": 11.82}, "perfect_crystal_r2SCAN": {"space_group": "P6_3mc (186)", "unstrained_cell_to_which_the_indices_refer": {"a_ang": 3.236, "b_ang": 3.236, "c_ang": 5.212, "alpha": 90.0, "beta": 90.0, "gamma": 120.0}, "bulk_modulus_at_fixed_shape_and_sites_GPa": 150, "unstrained_gap_eV": 1.26}, "structures_r2SCAN": {"about": "The atoms are those nearest the guest, in Å from it, with z along the fault's normal.", "cell_ang": [[9.707, -5.604, 0.0], [0.0, 11.208, 0.0], [-1.618, 0.934, 23.465]], "at_a_height_of_0.32_ang": ["Li 0.000 0.000 0.000", "O 0.000 0.000 -1.870", "O 1.538 0.888 0.624", "O 0.000 -1.776 0.624", "O -1.538 0.888 0.624", "Zn 1.731 -0.999 1.383", "Zn -1.731 -0.999 1.383", "Zn 0.000 1.999 1.383", "Zn 1.718 0.992 -1.428", "Zn 0.000 -1.984 -1.428", "Zn -1.718 0.992 -1.428"], "at_the_reference": ["Li 0.000 0.000 0.000", "O -1.538 -0.888 0.718", "O 0.000 1.776 0.718", "O 1.538 -0.888 0.718", "Zn -1.740 -1.005 -1.322", "Zn 0.000 2.009 -1.322", "Zn 1.740 -1.005 -1.322", "Zn -1.713 0.989 1.481", "Zn 1.714 0.989 1.481", "Zn 0.000 -1.979 1.481", "O 1.578 0.911 -1.799", "O 0.000 -1.821 -1.798", "O -1.577 0.911 -1.798"]}, "run_times": ["r²SCAN relaxation of the perfect crystal, in the DFT code (4 atoms): 13 s on 8 vCPUs (AMD EPYC).", "r²SCAN relaxation of a fault, with single points of it and of the perfect crystal, in the DFT code, 2 runs (18 to 38 atoms): 54 to 110 s each on 16 vCPUs (AMD EPYC).", "a search of a guest's sites and forms on the learned potential PET-MAD (216 atoms): 284 s on 16 vCPUs (AMD EPYC).", "r²SCAN runs of the wide cell without a guest, in the DFT code, 2 runs (216 atoms): 32 to 176 s each on 16 vCPUs (AMD EPYC, Intel Xeon).", "r²SCAN relaxation and single point of a guest at one site, in the DFT code, 16 runs (217 atoms): 326 to 1,242 s each on 16 vCPUs (AMD EPYC, Intel Xeon).", "HSE06 single points on r²SCAN's structures, in the DFT code (217 atoms): 57 s on one H100.", "PBEsol search for the perfect crystal's volume, in the DFT code (4 atoms): 4 s on 8 vCPUs (AMD EPYC).", "PBEsol single points on r²SCAN's structures, in the DFT code, 2 runs (217 atoms): 133 to 486 s each on 16 vCPUs (AMD EPYC, Intel Xeon)."]}